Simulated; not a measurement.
{"formula": "V2Ni3Ru3", "space_group": "Pmmm", "property": "altermagnetism and spin splitting", "method": {"name": "r²SCAN", "program": "dft", "known_error": "Its classing of a given order agreed with a second analysis for all 137 antiferromagnets in our tests, so it is as sure as the calculated order and structure."}, "caution": "The crystal's structure or ground state is in some doubt; see the notes after the results.", "values": {"is_altermagnet": false, "largest_spin_moment_within_a_sphere_μB": 0.23}, "structure": {"cell": {"a": 3.672, "b": 3.768, "c": 7.037}, "sites": [["V", "2q", 0, 0, 0.2472], ["Ni", "1e", 0, 0.5, 0], ["Ni", "2t", 0.5, 0.5, 0.2442], ["Ru", "1b", 0.5, 0, 0], ["Ru", "1d", 0.5, 0, 0.5], ["Ru", "1g", 0, 0.5, 0.5]], "relaxed_in": "r²SCAN", "starting_structure": "a guess, made by putting other elements into a known structure and scaling its cell"}, "ground_state": {"method": "r²SCAN", "program": "dft", "energy_above_hull_meV_per_atom": 23, "magnetic_order": "antiferromagnetic", "kind_of_order_is_decided_in_this_method": false}, "notes_on_the_results": {"notes": ["In the calculated order, spins are parallel out to 3.44 Å, and opposed in all of the Ni2–Ni2 pairs at 3.60 Å and in none of the Ni1–Ni1 pairs at 3.67 Å. An element's sites are numbered as they come in the structure. The real crystal's pattern can be another.", "It isn't an altermagnet, since a translation takes one spin's atoms to the other's, which makes the two spins' bands the same at every k-point. None of the orders that were searched is one.", "The remaining notes are on the crystal's structure and ground state.", "The magnetic order is undecided, since the lowest states are too close to rank with confidence. DFT often gives a metal weak moments that the real one lacks, so this one's may not be real."]}}